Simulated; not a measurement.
{"series": "Local modes of O_Se–P_Se in bulk 2H-WSe₂, by charge", "what_changes": "the charge", "about": "These values are gathered from the members' own records, and the series may have further members that aren't given here. A pair of members is compared in the methods that have both. The methods disagree on it if two put it in opposite orders, each by more than any stated margin, and it's otherwise too close to tell if one is within that margin. Signs are counted likewise. A percentage is null where the mean size is within the margin. Agreement between methods doesn't show that they're right.", "quantities": [{"quantity": "the harmonic wavenumber of the highest local vibrational mode of the defect's light atoms and their neighbours, in cm⁻¹", "methods_and_checks": ["Plane-wave PAW DFT in VASP, by finite displacements, in cells of 64 to 224 sites. Each method relaxes the defect itself, on one fixed lattice. A mode counts as local only outside the host's phonon bands, so a defect with none may still vibrate faster than one whose mode lies in a gap between them. Another method's value is for the mode that is highest in r²SCAN, though it may not be that method's own highest. It's r²SCAN's value times their ratio, which may be from a smaller cell or fewer k-points. A small v is a vacancy. For modes of heavier atoms, r²SCAN passed a check against 45 measured lines in semiconductors, with none in an oxide. It found no mode for one. Its harmonic values of the rest were 2.0% off on average and 9% at worst, and its changes between defects in one host were 8% off, with the right sign in 269 of the 270 that were over 3%. HSE06 was about 2% off, and PBEsol and RPBE 3 to 4% too low."], "members": [{"member": "-1", "note": "In r²SCAN it lies 76% above the host's phonon bands. The light atom with the largest share is O (89%), which is nearest to W at 2.07 Å and W at 2.07 Å.", "r²SCAN": 552.0, "HSE06": 559.0, "PBEsol": 534.0, "RPBE": 528.0}, {"member": "0", "note": "In r²SCAN it lies 67% above the host's phonon bands. The light atom with the largest share is O (94%), which is nearest to W at 2.06 Å and W at 2.06 Å.", "r²SCAN": 524.0, "HSE06": 533.0, "PBEsol": 513.0, "RPBE": 502.0}], "agreement": {"margin": 10.0, "all methods": {"on_each_member's_sign": {"agree": 2, "disagree": 0}, "on_each_pair's_order": {"agree": 1, "disagree": 0}}, "HSE06 against r²SCAN": {"on_each_member's_sign": {"agree": 2, "disagree": 0}, "on_each_pair's_order": {"agree": 1, "disagree": 0}, "mean_difference": 8.0, "mean_absolute_difference_as_percent_of_the_mean_size": 1.5, "mean_absolute_difference_in_changes_between_members_as_percent_of_their_mean_size": 7.1}, "PBEsol against r²SCAN": {"on_each_member's_sign": {"agree": 2, "disagree": 0}, "on_each_pair's_order": {"agree": 1, "disagree": 0}, "mean_difference": -14.5, "mean_absolute_difference_as_percent_of_the_mean_size": 2.7, "mean_absolute_difference_in_changes_between_members_as_percent_of_their_mean_size": 25.0}, "RPBE against r²SCAN": {"on_each_member's_sign": {"agree": 2, "disagree": 0}, "on_each_pair's_order": {"agree": 1, "disagree": 0}, "mean_difference": -23.0, "mean_absolute_difference_as_percent_of_the_mean_size": 4.3, "mean_absolute_difference_in_changes_between_members_as_percent_of_their_mean_size": 7.1}}}]}